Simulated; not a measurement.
{"property": "energy of slip along a plane", "host": "ZrN", "host_structure": "rock-salt", "slip": "slip by 1/2[1 -1 0] on (1 1 0)", "condition": "+2% of biaxial strain", "series": ["The slip by 1/2[1 -1 0] on (1 1 0) in rock-salt ZrN, by biaxial strain"], "definition": "It's the generalised stacking-fault energy: the excess over the perfect crystal, for each unit of area, as the crystal above a plane slips on that below. Its highest value is the unstable fault energy, and isn't a dislocation's Peierls barrier. On the straight path the atoms and the cell relax only along the normal. Its second half mirrors its first. No atom relaxes along the vector, and the plane keeps its smallest cell, so a lower route may exist. The strain lies in the fault's plane, and the crystal is free along the normal.", "method": "r²SCAN, with plane waves and PAW, in a leaning periodic cell of 28 atoms with no vacuum, and one slip plane in its 22 Å. The learned potential PET-MAD mapped 121 shifts, up to 1.1 Å to either side of the straight path, in the unstrained neutral crystal. It found no route over 4% lower, and r²SCAN's top fell by under 2% when it was shaken and freed sideways. The plane waves faded out smoothly about a cutoff of 510 eV, with Gaussian smearing of 0.2 eV, and energies are taken to zero width. It was relaxed on 10×7×1 k-points, and its energy is on 17×12×2. The DFT code's search for lower electronic states ran on each final structure, and included magnetic ones. PBEsol, RPBE and LDA repeated the highest points as single points on r²SCAN's structures, at 480, 480 and 480 eV. The structures were scaled by 0.993 for PBEsol, 1.007 for RPBE and 0.987 for LDA, which brings the pure host to that functional's own volume. There is no spin–orbit coupling, and no vibration or temperature. Neighbours are listed out to 2.80 Å, or to 1.22 times the nearest one's distance if that is more.", "known_errors": "The energy of slip hasn't been checked against measurements. Cells half as long again moved six curves' tops by 0.3% on average. A search on a wider grid, with about four times the points, found no lower unbroken path for any of 20 curves drawn at random. The effect of strain or of carriers hasn't been checked against measurements.", "geometry_r2SCAN": {"vector_in_the_printed_cells_ang": [3.308, 0.0, 0.0], "its_length_ang": 3.308, "gap_between_the_atomic_planes_ang": 1.6}, "straight_path": {"highest_energy_mJ_per_m2": {"r2SCAN": 1298, "PBEsol": 1413, "RPBE": 1119, "LDA": 1502}, "agreement": "The methods agree on the sign. They span 383, or 29% of their mean size.", "its_share_of_the_vector": 0.35, "steepest_slope_r2SCAN_GPa": 20.83, "curve_r2SCAN": {"share_of_the_vector": [0.083, 0.167, 0.25, 0.333, 0.35, 0.417, 0.5], "energy_mJ_per_m2": [324, 875, 1204, 1297, 1298, 1282, 1270], "restoring_stress_GPa": [20.33, 17.42, 7.15, 0.75, 0.07, -0.97, 0.0], "expansion_along_the_normal_ang": [0.06, 0.18, 0.29, 0.35, 0.36, 0.38, 0.38], "shortest_distance_across_the_plane_ang": ["N–Zr 2.18", "Zr–N 2.16", "Zr–N 2.16", "Zr–N 2.15", "Zr–N 2.15", "N–Zr 2.14", "Zr–N 2.14"]}, "at_the_highest_point_r2SCAN": {"on_the_coarser_mesh_mJ_per_m2": 1331, "nearest_inequivalent_atoms": [{"element": "N", "height_ang": -4.17, "neighbours_ang": "4 Zr at 2.312, 2 Zr at 2.339", "bader_charge_e": -1.98}, {"element": "Zr", "height_ang": -4.16, "neighbours_ang": "4 N at 2.309, 2 N at 2.339", "bader_charge_e": 1.96}, {"element": "Zr", "height_ang": -2.56, "neighbours_ang": "2 N at 2.239, 2 N at 2.314, 2 N at 2.339", "bader_charge_e": 2.04}, {"element": "N", "height_ang": -2.56, "neighbours_ang": "2 Zr at 2.245, 2 Zr at 2.307, 2 Zr at 2.339", "bader_charge_e": -2.0}, {"element": "N", "height_ang": -1.05, "neighbours_ang": "1 Zr at 2.150, 2 Zr at 2.239, 2 Zr at 2.339", "bader_charge_e": -1.92}, {"element": "Zr", "height_ang": -1.04, "neighbours_ang": "1 N at 2.150, 2 N at 2.245, 2 N at 2.339", "bader_charge_e": 1.89}], "cell_ang": [[3.308, 0.0, 0.0], [0.0, 4.678, 0.0], [1.158, 0.0, 22.757]], "atoms_ang": ["Zr 1.654 2.339 0.826", "N 1.654 0.000 0.827", "Zr 3.308 0.000 2.431", "N 3.308 2.339 2.425", "Zr 1.654 2.339 4.014", "N 1.654 0.000 4.024", "Zr 3.308 0.000 5.612", "N 3.308 2.339 5.621", "Zr 1.654 2.339 7.236", "N 1.654 0.000 7.225", "Zr 3.308 0.000 8.844", "N 3.308 2.339 8.844", "Zr 1.654 2.339 10.362", "N 1.654 0.000 10.354", "Zr 1.158 0.000 12.446", "N 1.158 2.339 12.454", "Zr 2.812 2.339 13.964", "N 2.812 0.000 13.964", "Zr 1.158 0.000 15.572", "N 1.158 2.339 15.583", "Zr 2.812 2.339 17.196", "N 2.812 0.000 17.187", "Zr 1.158 0.000 18.794", "N 1.158 2.339 18.784", "Zr 2.812 2.339 20.377", "N 2.812 0.000 20.383", "Zr 1.158 0.000 21.982", "N 1.158 2.339 21.981"]}}, "perfect_crystal_r2SCAN": {"space_group": "Fm-3m (225)", "unstrained_cell_to_which_the_indices_refer": {"a_ang": 4.586, "b_ang": 4.586, "c_ang": 4.586, "alpha": 90.0, "beta": 90.0, "gamma": 90.0}, "bulk_modulus_at_fixed_shape_and_sites_GPa": 262, "stress_xx_yy_zz_GPa_tension_positive": [8.4, 10.7, -0.1], "atoms": [{"element": "Zr", "neighbours_ang": "4 N at 2.301, 2 N at 2.339", "bader_charge_e": 1.98}, {"element": "N", "neighbours_ang": "4 Zr at 2.301, 2 Zr at 2.339", "bader_charge_e": -1.98}]}, "run_times": ["r²SCAN relaxation of the perfect crystal, in the DFT code (2 atoms): 22 s on 8 vCPUs (AMD EPYC).", "a search of paths of slip on the learned potential PET-MAD (16 atoms): 37 s on 16 vCPUs (AMD EPYC).", "r²SCAN single points of the perfect crystal, in the DFT code (28 atoms): 487 s on 8 vCPUs (Intel Xeon).", "r²SCAN relaxations and single points along a slip, in the DFT code, 8 runs (28 atoms): 141 to 577 s each on 16 vCPUs (AMD EPYC, AMD EPYC 9755, Intel Xeon).", "PBEsol search for the perfect crystal's volume, in the DFT code (2 atoms): 23 s on 8 vCPUs (Intel Xeon).", "PBEsol single points on r²SCAN's structures, in the DFT code (28 atoms): 297 s on 16 vCPUs (Intel Xeon).", "RPBE search for the perfect crystal's volume, in the DFT code (2 atoms): 23 s on 8 vCPUs (Intel Xeon).", "RPBE single points on r²SCAN's structures, in the DFT code (28 atoms): 169 s on 16 vCPUs (AMD EPYC 9755).", "LDA search for the perfect crystal's volume, in the DFT code (2 atoms): 22 s on 8 vCPUs (Intel Xeon).", "LDA single points on r²SCAN's structures, in the DFT code (28 atoms): 165 s on 16 vCPUs (Intel Xeon)."]}